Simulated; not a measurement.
{"title": "F dissolved in ZrC, between its sites and at its vacancies", "series": ["F in conducting carbides, at vacancies", "F in conducting carbides, between the sites", "Light impurities in ZrC, at C vacancies", "Light impurities in ZrC, at Zr vacancies", "Light impurities in ZrC, between the sites"], "method": "Plane-wave PAW DFT in VASP 6.6.1, in a neutral periodic cell of the ideal crystal, of fixed size, with no spin–orbit coupling. The supercells have no spin, though PBEsol tested the guest's main structures for a moment. The learned potentials PET-OMat-S 1.0 and PET-MAD-S 1.6 proposed structures and shaped the optimiser's steps, and give none of the values. r²SCAN relaxed them with quicker settings: a coarse 2×2×2 k-mesh, a smearing of 0.2 eV, a cutoff of 400 eV, and softer PAW datasets, some with fewer semicore shells. Those also gave the guest's force constants, by central differences with the host held still. Its final energies are single points at 500 eV, with the recommended or harder datasets, on a 5×5×5 mesh in the coarse mesh's density (Harris's energy), extrapolated from a smearing of 0.1 eV to none. For those each structure was given any symmetry that it had within 0.1 Å, and stretched to those datasets' lattice, which was relaxed at 800 eV. r²SCAN+rVV10, PBEsol and RPBE gave single points at those structures on the coarse mesh, stretched to each one's own lattice (for r²SCAN+rVV10 only to first order, by the pressure), and take r²SCAN's correction for the mesh and its force constants. Each relaxed its own gases and elements.", "search": "Each potential relaxed the guest from starts all over the crystal and within 2.8 Å of each vacancy, and shook the lowest forms. Forms with a neighbour of another element in the vacancy, and the guest at that neighbour's site, were also sought. r²SCAN screened the unlike low ones by single points, and relaxed the likeliest. A lower form can be missed, and the guest meets no other defect or guest. Twenty random cases were searched again, harder and from another seed but with the same potentials. They gave no lower interstitial, and one trap that was 0.04 eV lower. ", "definitions": "A solution energy is that of putting one guest atom in the crystal, in the lowest form found, and is positive where that costs energy. It's static unless it has the zero-point energies, of the guest and the gas alone. At a vacancy the guest may take the empty site or lie beside it, and the removed atom joins its own pure element (diamond; hexagonal close-packed Zr), so those energies are lower in a crystal that is poor in that element, and the sites are not for one equilibrium. A binding energy is that gained when an interstitial guest meets a vacancy that is already there. A solubility is the guests per host atom in equilibrium with 1 bar of each named gas, for an ideal gas and guests that don't meet. Above about −2 it only says how far the guest's activity must fall for the solution to be dilute, and any compound that the guest forms with the host would cap it. Values at a temperature count the guest's own harmonic vibrations and its equivalent places, but not the host's vibrations, expansion, melting or changes of phase, which can be worth a decade or two. A relaxation volume is the defect's swelling of the crystal at a fixed shape: the rise in the cell's pressure times its volume, over the bulk modulus for an even scaling of the perfect crystal. A free crystal's can differ much where the crystal is anisotropic or its atoms shift under pressure, and a small one even in sign. The strain energy is roughly what the even swelling would release, and hasn't been taken off.", "known_errors": "We found no sound measurement for this sort of guest and host, so these values are unchecked. In tests, a still finer mesh moved solution and binding energies by up to 0.07 eV (6%) in eight cases, harder datasets at 600 eV by up to 0.04 eV (1%) in six, and a self-consistent density moved five solution energies by up to 0.03 eV (1%). Seventeen metals' vacancies were within 3% of a second program's. The fine mesh's own correction can be 0.6 eV (20 to 60%), so the other methods, which borrow it, aren't wholly independent. The cell's size wasn't tested. Relaxation volumes come from the coarse mesh, and were up to 12% off for five interstitials, and probably about 20% for copper's vacancy, though one doubtful test gave 50%.", "host": {"name": "ZrC", "structure": "rock salt", "space_group": "Fm-3m (225)", "r²SCAN lattice constants, Å": [4.712, 4.712, 4.712], "r²SCAN bulk modulus, under a uniform stretch with no relaxation, GPa": 230, "supercell": "128 sites, about 13 Å or more from their images", "formation energy, eV per atom": {"r²SCAN": -1.06, "r²SCAN+rVV10": -1.07, "PBEsol": -0.93, "RPBE": -0.92}, "r²SCAN mean Bader charges, e": {"Zr": 1.97, "C": -1.97}}, "forms": {"as an interstitial": {"solution energy, eV": {"from F₂ gas": {"static": {"r²SCAN": -0.91, "r²SCAN+rVV10": -0.93, "PBEsol": -0.65, "RPBE": -0.38}, "with zero-point energies": {"r²SCAN": -0.89, "r²SCAN+rVV10": -0.91, "PBEsol": -0.63, "RPBE": -0.36}}, "from HF, leaving H₂": {"static": {"r²SCAN": 1.91, "r²SCAN+rVV10": 1.89, "PBEsol": 2.15, "RPBE": 2.32}, "with zero-point energies": {"r²SCAN": 1.85, "r²SCAN+rVV10": 1.83, "PBEsol": 2.09, "RPBE": 2.26}}}, "agreement": "r²SCAN, r²SCAN+rVV10, PBEsol and RPBE put the static solution energy from F₂ gas from -0.93 to -0.38 eV, a spread of 60% of r²SCAN's value.", "log₁₀ of the solubility in this form": {"under F₂": {"100 °C": {"r²SCAN": 9.0, "r²SCAN+rVV10": 9.2, "PBEsol": 5.4, "RPBE": 1.8}, "400 °C": {"r²SCAN": 3.7, "r²SCAN+rVV10": 3.7, "PBEsol": 1.6, "RPBE": -0.4}, "800 °C": {"r²SCAN": 1.3, "r²SCAN+rVV10": 1.3, "PBEsol": 0.0, "RPBE": -1.3}}, "under HF and H₂": {"100 °C": {"r²SCAN": -28.4, "r²SCAN+rVV10": -28.2, "PBEsol": -31.7, "RPBE": -34.0}, "400 °C": {"r²SCAN": -17.2, "r²SCAN+rVV10": -17.1, "PBEsol": -19.1, "RPBE": -20.3}, "800 °C": {"r²SCAN": -11.9, "r²SCAN+rVV10": -11.9, "PBEsol": -13.1, "RPBE": -13.9}}}, "r²SCAN's lowest form": {"form": "The guest is on a site of C, 0.33 Å from its centre. An atom of C (2.6 Å from the guest) lies off the sites, or shares one.", "guest's nearest atoms' distances, Å": {"Zr": [2.31, 2.33, 2.33, 2.64, 2.64, 2.8], "C": [2.6]}, "guest's Bader charge, e": -0.89, "guest's Bader volume, Å³": 10.6, "quanta of the guest's vibrations, meV": [32, 33, 41], "relaxation volume, Å³": 10.0, "strain energy of the fixed cell, eV": 0.04, "atoms around the guest (x y z from it, Å)": "Zr 0.17 0.17 -2.30; Zr -2.32 0.15 0.19; Zr 0.15 -2.32 0.19; C 1.32 1.32 1.81; Zr 0.25 2.63 0.17; Zr 2.63 0.25 0.17; Zr -0.01 -0.01 2.80; C 0.17 -2.17 -2.15; C -2.17 0.17 -2.15; C -2.17 -2.17 0.19; C 2.50 -2.13 0.20; C -2.13 2.50 0.20; C 2.51 0.19 -2.14; C 0.19 2.51 -2.14; C -2.22 0.16 2.55; C 0.16 -2.22 2.55; C 0.38 2.32 2.50; C 2.32 0.38 2.50"}, "other low forms": [{"static energy over that form, eV": {"r²SCAN": 0.13, "r²SCAN+rVV10": 0.17, "PBEsol": 0.57, "RPBE": 0.24}, "in r²SCAN": {"form": "The guest is on a site of C, 0.21 Å from its centre. An atom of C (2.6 Å from the guest) lies off the sites, or shares one.", "guest's nearest atoms' distances, Å": {"Zr": [2.36, 2.36, 2.47, 2.47, 2.72, 2.72], "C": [2.61]}, "guest's Bader charge, e": -0.88, "guest's Bader volume, Å³": 10.8, "quanta of the guest's vibrations, meV": [30, 31, 40], "relaxation volume, Å³": 13.5, "strain energy of the fixed cell, eV": 0.08, "atoms around the guest (x y z from it, Å)": "Zr -2.35 0.00 0.15; Zr 0.15 0.00 -2.35; Zr 0.15 -2.46 0.15; Zr 0.15 2.46 0.15; C 1.85 0.00 1.85; Zr -0.09 0.00 2.72; Zr 2.72 0.00 -0.09; C -2.19 0.00 -2.19; C 0.15 -2.34 -2.19; C -2.19 2.34 0.15; C 0.15 2.34 -2.19; C -2.19 -2.34 0.15; C 2.48 0.00 -2.26; C -2.26 0.00 2.48; C 0.13 2.34 2.51; C 2.51 -2.34 0.13; C 2.51 2.34 0.13; C 0.13 -2.34 2.51"}}]}, "at the C vacancy": {"lone vacancy's formation energy, eV": {"r²SCAN": 1.14, "r²SCAN+rVV10": 1.21, "PBEsol": 0.97, "RPBE": 0.87}, "solution energy, with the making of the vacancy, eV": {"from F₂ gas": {"static": {"r²SCAN": -4.02, "r²SCAN+rVV10": -4.06, "PBEsol": -3.58, "RPBE": -3.31}, "with zero-point energies": {"r²SCAN": -4.01, "r²SCAN+rVV10": -4.05, "PBEsol": -3.57, "RPBE": -3.29}}, "from HF, leaving H₂": {"static": {"r²SCAN": -1.2, "r²SCAN+rVV10": -1.24, "PBEsol": -0.78, "RPBE": -0.61}, "with zero-point energies": {"r²SCAN": -1.27, "r²SCAN+rVV10": -1.31, "PBEsol": -0.85, "RPBE": -0.67}}}, "binding energy, eV": {"static": {"r²SCAN": 4.25, "r²SCAN+rVV10": 4.34, "PBEsol": 3.9, "RPBE": 3.8}, "with zero-point energies": {"r²SCAN": 4.26, "r²SCAN+rVV10": 4.35, "PBEsol": 3.91, "RPBE": 3.8}}, "agreement": "r²SCAN, r²SCAN+rVV10, PBEsol and RPBE put the static binding energy from 3.80 to 4.34 eV, a spread of 13% of r²SCAN's value.", "log₁₀ of the vacancies per host atom that would trap half of the guests": {"100 °C": {"r²SCAN": -56.5, "r²SCAN+rVV10": -57.7, "PBEsol": -51.8, "RPBE": -50.4}, "400 °C": {"r²SCAN": -30.9, "r²SCAN+rVV10": -31.6, "PBEsol": -28.3, "RPBE": -27.5}, "800 °C": {"r²SCAN": -19.0, "r²SCAN+rVV10": -19.4, "PBEsol": -17.4, "RPBE": -16.9}}, "in r²SCAN": {"form": "The guest is on a site of C, 0.0 Å from its centre.", "guest's nearest atoms' distances, Å": {"Zr": [2.49, 2.49, 2.49, 2.49, 2.49, 2.49]}, "guest's Bader charge, e": -0.9, "guest's Bader volume, Å³": 11.1, "quanta of the guest's vibrations, meV": [32, 32, 32], "relaxation volume, Å³": 2.1, "strain energy of the fixed cell, eV": 0.0, "atoms around the guest (x y z from it, Å)": "Zr -2.49 0.00 0.00; Zr 0.00 -2.49 0.00; Zr 0.00 0.00 2.49; Zr 0.00 0.00 -2.49; Zr 0.00 2.49 0.00; Zr 2.49 0.00 0.00; C 0.00 2.34 2.34; C 0.00 -2.34 -2.34; C 2.34 0.00 2.34; C 2.34 -2.34 0.00; C -2.34 0.00 -2.34; C -2.34 2.34 0.00; C 2.34 2.34 0.00; C 2.34 0.00 -2.34; C 0.00 2.34 -2.34; C -2.34 -2.34 0.00; C -2.34 0.00 2.34; C 0.00 -2.34 2.34"}}, "at the Zr vacancy": {"lone vacancy's formation energy, eV": {"r²SCAN": 8.07, "r²SCAN+rVV10": 8.36, "PBEsol": 7.74, "RPBE": 7.05}, "solution energy, with the making of the vacancy, eV": {"from F₂ gas": {"static": {"r²SCAN": 2.59, "r²SCAN+rVV10": 2.76, "PBEsol": 2.82, "RPBE": 2.51}, "with zero-point energies": {"r²SCAN": 2.61, "r²SCAN+rVV10": 2.78, "PBEsol": 2.84, "RPBE": 2.53}}, "from HF, leaving H₂": {"static": {"r²SCAN": 5.42, "r²SCAN+rVV10": 5.58, "PBEsol": 5.62, "RPBE": 5.2}, "with zero-point energies": {"r²SCAN": 5.35, "r²SCAN+rVV10": 5.52, "PBEsol": 5.56, "RPBE": 5.14}}}, "binding energy, eV": {"static": {"r²SCAN": 4.56, "r²SCAN+rVV10": 4.67, "PBEsol": 4.27, "RPBE": 4.16}, "with zero-point energies": {"r²SCAN": 4.57, "r²SCAN+rVV10": 4.67, "PBEsol": 4.28, "RPBE": 4.16}}, "agreement": "r²SCAN, r²SCAN+rVV10, PBEsol and RPBE put the static binding energy from 4.16 to 4.67 eV, a spread of 11% of r²SCAN's value.", "log₁₀ of the vacancies per host atom that would trap half of the guests": {"100 °C": {"r²SCAN": -60.9, "r²SCAN+rVV10": -62.3, "PBEsol": -57.0, "RPBE": -55.5}, "400 °C": {"r²SCAN": -33.4, "r²SCAN+rVV10": -34.2, "PBEsol": -31.3, "RPBE": -30.4}, "800 °C": {"r²SCAN": -20.7, "r²SCAN+rVV10": -21.2, "PBEsol": -19.4, "RPBE": -18.8}}, "the lone vacancy, in r²SCAN": "Its lowest form found isn't the plain one. Sites with no atom of their own within 0.7 Å: Zr (0.0 Å from the emptied site), C (2.4 Å from the emptied site), C (2.4 Å from the emptied site). An atom of C (1.3 Å from the emptied site) lies off the sites, or shares one. An atom of C (1.3 Å from the emptied site) lies off the sites, or shares one.", "in r²SCAN": {"form": "The guest is on a site of C, 0.14 Å from its centre. Sites with no atom of their own within 0.7 Å: Zr (2.5 Å from the guest), C (4.9 Å from the guest). An atom of C (2.9 Å from the guest) lies off the sites, or shares one. An atom of C (2.9 Å from the guest) lies off the sites, or shares one.", "guest's nearest atoms' distances, Å": {"Zr": [2.34, 2.46, 2.46, 2.46, 2.46], "C": [2.86, 2.86]}, "guest's Bader charge, e": -0.87, "guest's Bader volume, Å³": 11.1, "quanta of the guest's vibrations, meV": [31, 32, 38], "relaxation volume, Å³": 3.4, "strain energy of the fixed cell, eV": 0.01, "atoms around the guest (x y z from it, Å)": "Zr 0.00 0.00 -2.34; Zr -0.03 -2.46 0.10; Zr -2.46 -0.03 0.10; Zr 2.46 0.03 0.10; Zr 0.03 2.46 0.10; C -0.90 -0.90 2.56; C 0.90 0.90 2.56; C -2.34 0.00 -2.19; C 0.00 -2.34 -2.19; C 0.00 2.34 -2.19; C 2.34 0.00 -2.19; C 2.00 0.11 2.51; C 0.11 2.00 2.51; C -0.11 -2.00 2.51; C -2.00 -0.11 2.51; C 2.31 -2.31 0.17; C -2.31 2.31 0.17; C 2.35 2.35 0.13; C -2.35 -2.35 0.13"}}}, "run_times": ["a perfect crystal, relaxed in r²SCAN in VASP, 4 runs (2 atoms): 39 to 210 s each on 32 vCPUs (AMD EPYC, Intel Xeon).", "a perfect crystal, relaxed in PBEsol in VASP, 3 runs (2 atoms): 47 to 96 s each on 32 vCPUs (AMD EPYC, Intel Xeon).", "a perfect crystal, relaxed in RPBE in VASP, 3 runs (2 atoms): 35 to 82 s each on 32 vCPUs (AMD EPYC, Intel Xeon).", "a perfect crystal, relaxed in r²SCAN+rVV10 in VASP, 3 runs (2 atoms): 68 to 293 s each on 32 vCPUs (AMD EPYC).", "a reference gas, relaxed in r²SCAN in VASP, with its vibrations, 3 runs (2 atoms): 197 to 355 s each on 16 vCPUs (AMD EPYC, Intel Xeon).", "a reference gas, relaxed in PBEsol in VASP, with its vibrations, 3 runs (2 atoms): 142 to 195 s each on 16 vCPUs (AMD EPYC, Intel Xeon).", "a reference gas, relaxed in RPBE in VASP, with its vibrations, 3 runs (2 atoms): 90 to 153 s each on 16 vCPUs (AMD EPYC).", "a reference gas, relaxed in r²SCAN+rVV10 in VASP, with its vibrations, 3 runs (2 atoms): 550 to 829 s each on 16 vCPUs (AMD EPYC).", "single points in r²SCAN and r²SCAN+rVV10 in VASP, with Bader charges by critic2, and r²SCAN's levels on the fine mesh, 9 runs (127 to 129 atoms): 4,201 to 7,780 s each on 32 vCPUs (AMD EPYC, Intel Xeon).", "a PBEsol single point in VASP, on the coarse mesh, 9 runs (127 to 129 atoms): 775 to 2,225 s each on 16 vCPUs (AMD EPYC, Intel Xeon).", "a RPBE single point in VASP, on the coarse mesh, 9 runs (127 to 129 atoms): 869 to 1,648 s each on 16 vCPUs (AMD EPYC, Intel Xeon).", "a search for forms and paths with the learned potential PET-OMat-S 1.0, which only proposes structures (129 atoms): 1,477 s on 8 vCPUs (AMD EPYC).", "a search for forms and paths with the learned potential PET-MAD-S 1.6, which only proposes structures (129 atoms): 2,059 s on 8 vCPUs (Intel Xeon).", "the choice of the next runs, with any further paths from the learned potential PET-OMat-S 1.0, 4 runs: 2 to 6 s each on 4 vCPUs (AMD EPYC, Intel Xeon).", "a r²SCAN single point in VASP, to screen a proposed structure, 35 runs (127 to 129 atoms): 640 to 2,366 s each on 16 vCPUs (AMD EPYC, Intel Xeon).", "a r²SCAN relaxation in VASP, with the guest's force constants, 5 runs (128 to 129 atoms): 2,052 to 4,313 s each on 32 vCPUs (AMD EPYC, Intel Xeon).", "a r²SCAN search for a saddle in VASP, with the guest's force constants and a descent to its ends, 2 runs (129 atoms): 3,502 to 11,726 s each on 32 vCPUs (AMD EPYC, Intel Xeon).", "PBEsol single points in VASP, with and without spin, 4 runs (128 to 129 atoms): 2,061 to 2,686 s each on 16 vCPUs (AMD EPYC, Intel Xeon).", "a search for single sites' forms with the learned potential PET-MAD-S 1.6, which only proposes structures, 2 runs (127 atoms): 390 to 514 s each on 4 vCPUs (AMD EPYC).", "a search for single sites' forms with the learned potential PET-OMat-S 1.0, which only proposes structures, 2 runs (127 atoms): 307 to 367 s each on 4 vCPUs (AMD EPYC).", "a r²SCAN relaxation in VASP, 4 runs (127 atoms): 1,384 to 2,158 s each on 32 vCPUs (AMD EPYC, Intel Xeon).", "a search for the guest's forms at a vacancy with the learned potential PET-OMat-S 1.0, which only proposes structures, 4 runs (128 atoms): 114 to 199 s each on 8 vCPUs (AMD EPYC).", "a search for the guest's forms at a vacancy with the learned potential PET-MAD-S 1.6, which only proposes structures, 2 runs (128 atoms): 150 to 244 s each on 8 vCPUs (AMD EPYC)."]}